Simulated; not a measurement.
{"series": "Thermal ALD from Rh(acac)(cod) and O3 and then H2", "what_changes": "the film or its face", "about": "These values are gathered from the members' own records, and the series may have further members that aren't given here. A pair of members is compared in the methods that have both. The methods disagree on it if two put it in opposite orders, each by more than any stated margin, and it's otherwise too close to tell if one is within that margin. Signs are counted likewise. A percentage is null where the mean size is within the margin. Agreement between methods doesn't show that they're right.", "quantities": [{"quantity": "the lowest temperature at which the film grows, limited or not, in K", "methods_and_checks": ["Our own mean-field simulations of thermal ALD on one face of the film, every 25 °C from 50 to 650 °C, with rate constants from plane-wave DFT: rev-vdW-DF2's structures and vibrations, and each functional's single points. Doses are 10 Pa of the precursor for 2 s and 100 Pa of each co-reactant for 10 s. optB88-vdW is close kin to rev-vdW-DF2, and RPBE has no dispersion, which can give a molecule a false barrier to landing. The model has only the film's own surface and buries free carbon only where a quantity says so, so it can miss the decomposition that ends a real window. It assumes that by-products never return, so that an uphill cycle can run, that a dose of Si or B limits itself, and that just one layer of a compound film can react in a cycle, and mixes freely. It also assumes that H and a co-reactant's own species don't crowd the precursor's, though in DFT's layers they do. Many windows rest on that, so a note gives rev-vdW-DF2's value with shared crowding where it differs. Each cycle has its own list of steps, whose choice can change a carbon-bearing precursor's growth hundreds of times, and decide whether there is any. A full layer can jam, since a step's products need their whole size in it, which can give a false lack of growth. Growth can be very sensitive to those sizes: making one residue 7% smaller cut one cycle's a hundredfold, and giving fragments that differ only in H their own sizes, in place of one, moved some onsets by over 200 K, in several functionals alike. Growth counts as the film's where it's near its composition, the precursor doesn't go on depositing with its residues, and no one foreign solid stays favoured, with over one atom a nm² of its foreign elements on the face, through all the doses (in unlimited growth, the precursor's) of the last cycle, or of most of the last ones where they swing. One usually is after some dose, so a real film may be impure. Growth doesn't count as self-limited where a longer dose of the precursor, or of a co-reactant with Al or Zn, was found to raise the deposit steeply, to several layers. All four functionals put every checked deposition from a halide, a carbonyl or RuO4 too far uphill, by about half of its enthalpy's mean size, so a lack of growth, or etching, may be false even where they agree. This model missed our pass mark against published processes (70% of each outcome right, and temperatures within 50 K, better than guessing their median and 75% in order). So did an earlier version, whose cases guided its changes. It ran at its own doses, on flat faces, and is fitted to no case, but wasn't built blind to any. Growth counted, self-limited or not, at any temperature that the paper tried, unless one foreign solid stayed favoured. The figures are rev-vdW-DF2's. Its new cases are too few for a pass. Of 6 processes that grew the metal, it grew it in 3, but all of those are just old cases with one more dose. In 6 that grew an oxide or a nitride, it grew no metal, but nothing else either. For 7 precursors, its temperatures of decomposition were a mean 219 K from the published ones (42% of the absolute temperature; +162 K with its sign), or 120 K (23%; +40 K) if their carbon can become graphite, against 85 K for guessing their median. Many of the published ones are only upper bounds, and one is disputed. On the old cases, which are no test of the changes, it grew the metal in 19 of the 24 that did (RPBE in 4, and rev-vdW-DF2 in 2 if every adsorbate crowds every other), and wrongly in 3 of the 11 that didn't. It was off by 78 K (16%; +58 K) in 18 lowest reported temperatures of growth, against 47 K for guessing, and by 267 K (50%; +255 K) in 8 of decomposition, or 126 K (24%; +37 K) with graphite, against 86 K. Temperatures outside 50 to 650 °C count as those ends, and without graphite 9 of the 15 precursors didn't decompose below 650 °C. Most of the processes that grew the metal burn the ligands of Ru, Rh or Ir, and none confirms the model's growth from a chloride, or of a silicide or an aluminide. The model also missed our pass mark on published processes for Co, Cu, Ni, Pt, W and four nitrides, with no silicide or aluminide among them. They were listed beforehand, but the model was then changed after runs on closely related cycles, and a few weren't calculated. In rev-vdW-DF2 it grew the metal in 13 of 15 that did (7 if every adsorbate crowds every other, and 4 in RPBE), though two of those were only a Cu precursor's own decomposition. The count stayed at 13 until more of nitrogen's steps were added, which made it 14, but that came after these results had been seen, so the gain is no test. It grew the metal in just 2 of 12 more that had been set aside as poorer tests. It grew a conducting nitride in 2 of 10 that did, and only from 450 °C. Of 28 that gave an oxide, another nitride or nothing, it wrongly grew the conductor in 11 (4 with that crowding), and nothing in 14. With O₂ or O₃ as the only co-reactant, all 12 processes of Co, Cu, Ni and W really gave oxides, but it gave the metal in 7. It was off by a mean 122 K (23% of the absolute temperature; +89 K with its sign) in 11 lowest reported temperatures of growth, most of all on the nitrides, against 79 K for guessing their median. In 11 temperatures of decomposition, many only bounds and none on Cu or Ni, it was off by 264 K (51%; +264 K), or 135 K (26%; +84 K) with graphite, against 66 K. Those figures count as 650 °C the 2 that didn't grow below that, and the 7 that didn't decompose (1 with graphite)."], "members": [{"member": "Rh(100)", "note": "None up to 923 K in RPBE. With shared crowding, 498 K. At 275 °C rev-vdW-DF2 favours solid C after Rh(acac)(cod), by 0.49 eV an atom; and RhO2 after O3, by 0.46 eV an atom. The model keeps such atoms on top, for another dose to remove, so a real film may be less pure, or that solid. The precursor's carbon has no sink in the model's main runs, so any that stays shuts the face, and limits the growth by assumption. A lack of deposition by the precursor alone, or a window's upper end, is therefore no sign that it's stable. In the other limit, if its carbon can also become graphite with no barrier, which may be too easy, the precursor alone first goes on depositing at 275 °C in rev-vdW-DF2. Only bare C atoms and chains become graphite, so any other fragments can jam the face, and delay that by over 100 K. RhO2 leaves as fast as its vapour pressure in the model allows at 350 to 450 °C in RPBE. That rate is an upper bound, and the pressure can be several powers of ten off, so any etching, onset or end of growth there is unsure. Up to 400 °C the film is etched as RhO2 in only some functionals (375 to 400 °C in RPBE), so that may be their error. At 375 °C that gas's vapour pressure is about 1e-17 Pa in rev-vdW-DF2, 1e-23 Pa in r²SCAN+rVV10, 1e-18 Pa in optB88-vdW and 1e-5 Pa in RPBE. Near or below the simulated amounts of O*, DFT's layers rebuild the face or react, so their saturation is unsure, and a real face may go on reacting.", "rev-vdW-DF2": 423.0, "r²SCAN+rVV10": 448.0, "optB88-vdW": 423.0}, {"member": "Rh(111)", "note": "None up to 923 K in RPBE. With shared crowding, 573 K. At 275 °C rev-vdW-DF2 favours solid C after Rh(acac)(cod), by 0.79 eV an atom; and RhO2 after O3, by 1.21 eV an atom. The model keeps such atoms on top, for another dose to remove, so a real film may be less pure, or that solid. The precursor's carbon has no sink in the model's main runs, so any that stays shuts the face, and limits the growth by assumption. A lack of deposition by the precursor alone, or a window's upper end, is therefore no sign that it's stable. In the other limit, if its carbon can also become graphite with no barrier, which may be too easy, the precursor alone first goes on depositing at 375 °C in rev-vdW-DF2. Only bare C atoms and chains become graphite, so any other fragments can jam the face, and delay that by over 100 K. At 125 °C in r²SCAN+rVV10; 125 °C in optB88-vdW the cycles don't settle, but swing, and their mean is given. Such swings need the model's uniform layer, and may not be real.", "rev-vdW-DF2": 423.0, "r²SCAN+rVV10": 398.0, "optB88-vdW": 398.0}, {"member": "Rh(211)", "note": "None up to 923 K in RPBE. With shared crowding, 473 K. At 275 °C rev-vdW-DF2 favours solid C after Rh(acac)(cod), by 0.93 eV an atom; and RhO2 after O3, by 1.03 eV an atom. The model keeps such atoms on top, for another dose to remove, so a real film may be less pure, or that solid. In the model all sites are alike, and each fragment and top has the best place that was found, so on this face every site can act as the step's edge, and the terraces have no paths of their own. As the precursor lands, a ligand already lets go of much of its hold on the metal, so its binding includes that, and its first barriers aren't those of the whole molecule. Whether a search finds such a form is partly chance, and can make similar precursors' binding differ by over 2 eV. The precursor's carbon has no sink in the model's main runs, so any that stays shuts the face, and limits the growth by assumption. A lack of deposition by the precursor alone, or a window's upper end, is therefore no sign that it's stable. In the other limit, if its carbon can also become graphite with no barrier, which may be too easy, the precursor alone first goes on depositing at 275 °C in rev-vdW-DF2. Only bare C atoms and chains become graphite, so any other fragments can jam the face, and delay that by over 100 K. RhO2 leaves as fast as its vapour pressure in the model allows at 375 to 650 °C in RPBE. That rate is an upper bound, and the pressure can be several powers of ten off, so any etching, onset or end of growth there is unsure. Up to 400 °C the film is etched as RhO2 in only some functionals (375 to 400 °C in RPBE), so that may be their error. At 375 °C that gas's vapour pressure is about 1e-17 Pa in rev-vdW-DF2, 1e-23 Pa in r²SCAN+rVV10, 1e-18 Pa in optB88-vdW and 1e-5 Pa in RPBE. Near or below the simulated amounts of O*, DFT's layers rebuild the face or react, so their saturation is unsure, and a real face may go on reacting.", "rev-vdW-DF2": 423.0, "r²SCAN+rVV10": 448.0, "optB88-vdW": 423.0}], "agreement": {"margin": 25.0, "all methods": {"on_each_member's_sign": {"agree": 3, "disagree": 0}, "on_each_pair's_order": {"agree": 0, "disagree": 0, "too_close_to_tell": 3}}, "r²SCAN+rVV10 against rev-vdW-DF2": {"on_each_member's_sign": {"agree": 3, "disagree": 0}, "on_each_pair's_order": {"agree": 0, "disagree": 0, "too_close_to_tell": 3}, "mean_difference": 8.33, "mean_absolute_difference_as_percent_of_the_mean_size": 5.9, "mean_absolute_difference_in_changes_between_members_as_percent_of_their_mean_size": null}, "optB88-vdW against rev-vdW-DF2": {"on_each_member's_sign": {"agree": 3, "disagree": 0}, "on_each_pair's_order": {"agree": 0, "disagree": 0, "too_close_to_tell": 3}, "mean_difference": -8.33, "mean_absolute_difference_as_percent_of_the_mean_size": 2.0, "mean_absolute_difference_in_changes_between_members_as_percent_of_their_mean_size": null}}}, {"quantity": "the lowest temperature at which one dose of the precursor by itself leaves a C atom a nm² in broken ligands, in K", "methods_and_checks": ["Our own mean-field simulations of thermal ALD on one face of the film, every 25 °C from 50 to 650 °C, with rate constants from plane-wave DFT: rev-vdW-DF2's structures and vibrations, and each functional's single points. Doses are 10 Pa of the precursor for 2 s and 100 Pa of each co-reactant for 10 s. optB88-vdW is close kin to rev-vdW-DF2, and RPBE has no dispersion, which can give a molecule a false barrier to landing. The model has only the film's own surface and buries free carbon only where a quantity says so, so it can miss the decomposition that ends a real window. It assumes that by-products never return, so that an uphill cycle can run, that a dose of Si or B limits itself, and that just one layer of a compound film can react in a cycle, and mixes freely. It also assumes that H and a co-reactant's own species don't crowd the precursor's, though in DFT's layers they do. Many windows rest on that, so a note gives rev-vdW-DF2's value with shared crowding where it differs. Each cycle has its own list of steps, whose choice can change a carbon-bearing precursor's growth hundreds of times, and decide whether there is any. A full layer can jam, since a step's products need their whole size in it, which can give a false lack of growth. Growth can be very sensitive to those sizes: making one residue 7% smaller cut one cycle's a hundredfold, and giving fragments that differ only in H their own sizes, in place of one, moved some onsets by over 200 K, in several functionals alike. Growth counts as the film's where it's near its composition, the precursor doesn't go on depositing with its residues, and no one foreign solid stays favoured, with over one atom a nm² of its foreign elements on the face, through all the doses (in unlimited growth, the precursor's) of the last cycle, or of most of the last ones where they swing. One usually is after some dose, so a real film may be impure. Growth doesn't count as self-limited where a longer dose of the precursor, or of a co-reactant with Al or Zn, was found to raise the deposit steeply, to several layers. All four functionals put every checked deposition from a halide, a carbonyl or RuO4 too far uphill, by about half of its enthalpy's mean size, so a lack of growth, or etching, may be false even where they agree. This model missed our pass mark against published processes (70% of each outcome right, and temperatures within 50 K, better than guessing their median and 75% in order). So did an earlier version, whose cases guided its changes. It ran at its own doses, on flat faces, and is fitted to no case, but wasn't built blind to any. Growth counted, self-limited or not, at any temperature that the paper tried, unless one foreign solid stayed favoured. The figures are rev-vdW-DF2's. Its new cases are too few for a pass. Of 6 processes that grew the metal, it grew it in 3, but all of those are just old cases with one more dose. In 6 that grew an oxide or a nitride, it grew no metal, but nothing else either. For 7 precursors, its temperatures of decomposition were a mean 219 K from the published ones (42% of the absolute temperature; +162 K with its sign), or 120 K (23%; +40 K) if their carbon can become graphite, against 85 K for guessing their median. Many of the published ones are only upper bounds, and one is disputed. On the old cases, which are no test of the changes, it grew the metal in 19 of the 24 that did (RPBE in 4, and rev-vdW-DF2 in 2 if every adsorbate crowds every other), and wrongly in 3 of the 11 that didn't. It was off by 78 K (16%; +58 K) in 18 lowest reported temperatures of growth, against 47 K for guessing, and by 267 K (50%; +255 K) in 8 of decomposition, or 126 K (24%; +37 K) with graphite, against 86 K. Temperatures outside 50 to 650 °C count as those ends, and without graphite 9 of the 15 precursors didn't decompose below 650 °C. Most of the processes that grew the metal burn the ligands of Ru, Rh or Ir, and none confirms the model's growth from a chloride, or of a silicide or an aluminide. The model also missed our pass mark on published processes for Co, Cu, Ni, Pt, W and four nitrides, with no silicide or aluminide among them. They were listed beforehand, but the model was then changed after runs on closely related cycles, and a few weren't calculated. In rev-vdW-DF2 it grew the metal in 13 of 15 that did (7 if every adsorbate crowds every other, and 4 in RPBE), though two of those were only a Cu precursor's own decomposition. The count stayed at 13 until more of nitrogen's steps were added, which made it 14, but that came after these results had been seen, so the gain is no test. It grew the metal in just 2 of 12 more that had been set aside as poorer tests. It grew a conducting nitride in 2 of 10 that did, and only from 450 °C. Of 28 that gave an oxide, another nitride or nothing, it wrongly grew the conductor in 11 (4 with that crowding), and nothing in 14. With O₂ or O₃ as the only co-reactant, all 12 processes of Co, Cu, Ni and W really gave oxides, but it gave the metal in 7. It was off by a mean 122 K (23% of the absolute temperature; +89 K with its sign) in 11 lowest reported temperatures of growth, most of all on the nitrides, against 79 K for guessing their median. In 11 temperatures of decomposition, many only bounds and none on Cu or Ni, it was off by 264 K (51%; +264 K), or 135 K (26%; +84 K) with graphite, against 66 K. Those figures count as 650 °C the 2 that didn't grow below that, and the 7 that didn't decompose (1 with graphite)."], "members": [{"member": "Rh(100)", "note": "None up to 923 K in RPBE. Perhaps lower in rev-vdW-DF2, r²SCAN+rVV10 and optB88-vdW. The precursor's carbon has no sink in the model's main runs, so any that stays shuts the face, and limits the growth by assumption. A lack of deposition by the precursor alone, or a window's upper end, is therefore no sign that it's stable. In the other limit, if its carbon can also become graphite with no barrier, which may be too easy, the precursor alone first goes on depositing at 275 °C in rev-vdW-DF2. Only bare C atoms and chains become graphite, so any other fragments can jam the face, and delay that by over 100 K. Near or below the simulated amounts of O*, DFT's layers rebuild the face or react, so their saturation is unsure, and a real face may go on reacting.", "rev-vdW-DF2": 323.0, "r²SCAN+rVV10": 323.0, "optB88-vdW": 323.0}, {"member": "Rh(111)", "note": "None up to 923 K in RPBE. Perhaps lower in rev-vdW-DF2, r²SCAN+rVV10 and optB88-vdW. The precursor's carbon has no sink in the model's main runs, so any that stays shuts the face, and limits the growth by assumption. A lack of deposition by the precursor alone, or a window's upper end, is therefore no sign that it's stable. In the other limit, if its carbon can also become graphite with no barrier, which may be too easy, the precursor alone first goes on depositing at 375 °C in rev-vdW-DF2. Only bare C atoms and chains become graphite, so any other fragments can jam the face, and delay that by over 100 K.", "rev-vdW-DF2": 323.0, "r²SCAN+rVV10": 323.0, "optB88-vdW": 323.0}, {"member": "Rh(211)", "note": "Perhaps lower in rev-vdW-DF2, r²SCAN+rVV10, optB88-vdW and RPBE. In the model all sites are alike, and each fragment and top has the best place that was found, so on this face every site can act as the step's edge, and the terraces have no paths of their own. As the precursor lands, a ligand already lets go of much of its hold on the metal, so its binding includes that, and its first barriers aren't those of the whole molecule. Whether a search finds such a form is partly chance, and can make similar precursors' binding differ by over 2 eV. The precursor's carbon has no sink in the model's main runs, so any that stays shuts the face, and limits the growth by assumption. A lack of deposition by the precursor alone, or a window's upper end, is therefore no sign that it's stable. In the other limit, if its carbon can also become graphite with no barrier, which may be too easy, the precursor alone first goes on depositing at 275 °C in rev-vdW-DF2. Only bare C atoms and chains become graphite, so any other fragments can jam the face, and delay that by over 100 K. Near or below the simulated amounts of O*, DFT's layers rebuild the face or react, so their saturation is unsure, and a real face may go on reacting.", "rev-vdW-DF2": 323.0, "r²SCAN+rVV10": 323.0, "optB88-vdW": 323.0, "RPBE": 323.0}], "agreement": {"margin": 25.0, "all methods but RPBE": {"on_each_member's_sign": {"agree": 3, "disagree": 0}, "on_each_pair's_order": {"agree": 0, "disagree": 0, "too_close_to_tell": 3}}, "all methods": {"on_each_member's_sign": {"agree": 3, "disagree": 0}, "on_each_pair's_order": {"agree": 0, "disagree": 0, "too_close_to_tell": 3}}, "r²SCAN+rVV10 against rev-vdW-DF2": {"on_each_member's_sign": {"agree": 3, "disagree": 0}, "on_each_pair's_order": {"agree": 0, "disagree": 0, "too_close_to_tell": 3}, "mean_difference": 0.0, "mean_absolute_difference_as_percent_of_the_mean_size": 0.0, "mean_absolute_difference_in_changes_between_members_as_percent_of_their_mean_size": null}, "optB88-vdW against rev-vdW-DF2": {"on_each_member's_sign": {"agree": 3, "disagree": 0}, "on_each_pair's_order": {"agree": 0, "disagree": 0, "too_close_to_tell": 3}, "mean_difference": 0.0, "mean_absolute_difference_as_percent_of_the_mean_size": 0.0, "mean_absolute_difference_in_changes_between_members_as_percent_of_their_mean_size": null}}}, {"quantity": "the lowest temperature at which the precursor by itself goes on depositing if its carbon can also become graphite with no barrier, in K", "methods_and_checks": ["Our own mean-field simulations of thermal ALD on one face of the film, every 25 °C from 50 to 650 °C, with rate constants from plane-wave DFT: rev-vdW-DF2's structures and vibrations, and each functional's single points. Doses are 10 Pa of the precursor for 2 s and 100 Pa of each co-reactant for 10 s. optB88-vdW is close kin to rev-vdW-DF2, and RPBE has no dispersion, which can give a molecule a false barrier to landing. The model has only the film's own surface and buries free carbon only where a quantity says so, so it can miss the decomposition that ends a real window. It assumes that by-products never return, so that an uphill cycle can run, that a dose of Si or B limits itself, and that just one layer of a compound film can react in a cycle, and mixes freely. It also assumes that H and a co-reactant's own species don't crowd the precursor's, though in DFT's layers they do. Many windows rest on that, so a note gives rev-vdW-DF2's value with shared crowding where it differs. Each cycle has its own list of steps, whose choice can change a carbon-bearing precursor's growth hundreds of times, and decide whether there is any. A full layer can jam, since a step's products need their whole size in it, which can give a false lack of growth. Growth can be very sensitive to those sizes: making one residue 7% smaller cut one cycle's a hundredfold, and giving fragments that differ only in H their own sizes, in place of one, moved some onsets by over 200 K, in several functionals alike. Growth counts as the film's where it's near its composition, the precursor doesn't go on depositing with its residues, and no one foreign solid stays favoured, with over one atom a nm² of its foreign elements on the face, through all the doses (in unlimited growth, the precursor's) of the last cycle, or of most of the last ones where they swing. One usually is after some dose, so a real film may be impure. Growth doesn't count as self-limited where a longer dose of the precursor, or of a co-reactant with Al or Zn, was found to raise the deposit steeply, to several layers. All four functionals put every checked deposition from a halide, a carbonyl or RuO4 too far uphill, by about half of its enthalpy's mean size, so a lack of growth, or etching, may be false even where they agree. This model missed our pass mark against published processes (70% of each outcome right, and temperatures within 50 K, better than guessing their median and 75% in order). So did an earlier version, whose cases guided its changes. It ran at its own doses, on flat faces, and is fitted to no case, but wasn't built blind to any. Growth counted, self-limited or not, at any temperature that the paper tried, unless one foreign solid stayed favoured. The figures are rev-vdW-DF2's. Its new cases are too few for a pass. Of 6 processes that grew the metal, it grew it in 3, but all of those are just old cases with one more dose. In 6 that grew an oxide or a nitride, it grew no metal, but nothing else either. For 7 precursors, its temperatures of decomposition were a mean 219 K from the published ones (42% of the absolute temperature; +162 K with its sign), or 120 K (23%; +40 K) if their carbon can become graphite, against 85 K for guessing their median. Many of the published ones are only upper bounds, and one is disputed. On the old cases, which are no test of the changes, it grew the metal in 19 of the 24 that did (RPBE in 4, and rev-vdW-DF2 in 2 if every adsorbate crowds every other), and wrongly in 3 of the 11 that didn't. It was off by 78 K (16%; +58 K) in 18 lowest reported temperatures of growth, against 47 K for guessing, and by 267 K (50%; +255 K) in 8 of decomposition, or 126 K (24%; +37 K) with graphite, against 86 K. Temperatures outside 50 to 650 °C count as those ends, and without graphite 9 of the 15 precursors didn't decompose below 650 °C. Most of the processes that grew the metal burn the ligands of Ru, Rh or Ir, and none confirms the model's growth from a chloride, or of a silicide or an aluminide. The model also missed our pass mark on published processes for Co, Cu, Ni, Pt, W and four nitrides, with no silicide or aluminide among them. They were listed beforehand, but the model was then changed after runs on closely related cycles, and a few weren't calculated. In rev-vdW-DF2 it grew the metal in 13 of 15 that did (7 if every adsorbate crowds every other, and 4 in RPBE), though two of those were only a Cu precursor's own decomposition. The count stayed at 13 until more of nitrogen's steps were added, which made it 14, but that came after these results had been seen, so the gain is no test. It grew the metal in just 2 of 12 more that had been set aside as poorer tests. It grew a conducting nitride in 2 of 10 that did, and only from 450 °C. Of 28 that gave an oxide, another nitride or nothing, it wrongly grew the conductor in 11 (4 with that crowding), and nothing in 14. With O₂ or O₃ as the only co-reactant, all 12 processes of Co, Cu, Ni and W really gave oxides, but it gave the metal in 7. It was off by a mean 122 K (23% of the absolute temperature; +89 K with its sign) in 11 lowest reported temperatures of growth, most of all on the nitrides, against 79 K for guessing their median. In 11 temperatures of decomposition, many only bounds and none on Cu or Ni, it was off by 264 K (51%; +264 K), or 135 K (26%; +84 K) with graphite, against 66 K. Those figures count as 650 °C the 2 that didn't grow below that, and the 7 that didn't decompose (1 with graphite)."], "members": [{"member": "Rh(100)", "note": "No temperature can be given in RPBE. The precursor's carbon has no sink in the model's main runs, so any that stays shuts the face, and limits the growth by assumption. A lack of deposition by the precursor alone, or a window's upper end, is therefore no sign that it's stable. In the other limit, if its carbon can also become graphite with no barrier, which may be too easy, the precursor alone first goes on depositing at 275 °C in rev-vdW-DF2. Only bare C atoms and chains become graphite, so any other fragments can jam the face, and delay that by over 100 K. Near or below the simulated amounts of O*, DFT's layers rebuild the face or react, so their saturation is unsure, and a real face may go on reacting.", "rev-vdW-DF2": 548.0, "r²SCAN+rVV10": 598.0, "optB88-vdW": 548.0}, {"member": "Rh(111)", "note": "No temperature can be given in RPBE. The precursor's carbon has no sink in the model's main runs, so any that stays shuts the face, and limits the growth by assumption. A lack of deposition by the precursor alone, or a window's upper end, is therefore no sign that it's stable. In the other limit, if its carbon can also become graphite with no barrier, which may be too easy, the precursor alone first goes on depositing at 375 °C in rev-vdW-DF2. Only bare C atoms and chains become graphite, so any other fragments can jam the face, and delay that by over 100 K.", "rev-vdW-DF2": 648.0, "r²SCAN+rVV10": 673.0, "optB88-vdW": 723.0}, {"member": "Rh(211)", "note": "No temperature can be given in RPBE. In the model all sites are alike, and each fragment and top has the best place that was found, so on this face every site can act as the step's edge, and the terraces have no paths of their own. As the precursor lands, a ligand already lets go of much of its hold on the metal, so its binding includes that, and its first barriers aren't those of the whole molecule. Whether a search finds such a form is partly chance, and can make similar precursors' binding differ by over 2 eV. The precursor's carbon has no sink in the model's main runs, so any that stays shuts the face, and limits the growth by assumption. A lack of deposition by the precursor alone, or a window's upper end, is therefore no sign that it's stable. In the other limit, if its carbon can also become graphite with no barrier, which may be too easy, the precursor alone first goes on depositing at 275 °C in rev-vdW-DF2. Only bare C atoms and chains become graphite, so any other fragments can jam the face, and delay that by over 100 K. Near or below the simulated amounts of O*, DFT's layers rebuild the face or react, so their saturation is unsure, and a real face may go on reacting.", "rev-vdW-DF2": 548.0, "r²SCAN+rVV10": 623.0, "optB88-vdW": 523.0}], "agreement": {"margin": 25.0, "all methods": {"on_each_member's_sign": {"agree": 3, "disagree": 0}, "on_each_pair's_order": {"agree": 2, "disagree": 0, "too_close_to_tell": 1}}, "r²SCAN+rVV10 against rev-vdW-DF2": {"on_each_member's_sign": {"agree": 3, "disagree": 0}, "on_each_pair's_order": {"agree": 2, "disagree": 0, "too_close_to_tell": 1}, "mean_difference": 50.0, "mean_absolute_difference_as_percent_of_the_mean_size": 8.6, "mean_absolute_difference_in_changes_between_members_as_percent_of_their_mean_size": 50.0}, "optB88-vdW against rev-vdW-DF2": {"on_each_member's_sign": {"agree": 3, "disagree": 0}, "on_each_pair's_order": {"agree": 2, "disagree": 0, "too_close_to_tell": 1}, "mean_difference": 16.7, "mean_absolute_difference_as_percent_of_the_mean_size": 5.7, "mean_absolute_difference_in_changes_between_members_as_percent_of_their_mean_size": 100.0}}}, {"quantity": "the width of the film's window of self-limited growth up to 400 °C, in K (25 for each temperature in it)", "methods_and_checks": ["Our own mean-field simulations of thermal ALD on one face of the film, every 25 °C from 50 to 650 °C, with rate constants from plane-wave DFT: rev-vdW-DF2's structures and vibrations, and each functional's single points. Doses are 10 Pa of the precursor for 2 s and 100 Pa of each co-reactant for 10 s. optB88-vdW is close kin to rev-vdW-DF2, and RPBE has no dispersion, which can give a molecule a false barrier to landing. The model has only the film's own surface and buries free carbon only where a quantity says so, so it can miss the decomposition that ends a real window. It assumes that by-products never return, so that an uphill cycle can run, that a dose of Si or B limits itself, and that just one layer of a compound film can react in a cycle, and mixes freely. It also assumes that H and a co-reactant's own species don't crowd the precursor's, though in DFT's layers they do. Many windows rest on that, so a note gives rev-vdW-DF2's value with shared crowding where it differs. Each cycle has its own list of steps, whose choice can change a carbon-bearing precursor's growth hundreds of times, and decide whether there is any. A full layer can jam, since a step's products need their whole size in it, which can give a false lack of growth. Growth can be very sensitive to those sizes: making one residue 7% smaller cut one cycle's a hundredfold, and giving fragments that differ only in H their own sizes, in place of one, moved some onsets by over 200 K, in several functionals alike. Growth counts as the film's where it's near its composition, the precursor doesn't go on depositing with its residues, and no one foreign solid stays favoured, with over one atom a nm² of its foreign elements on the face, through all the doses (in unlimited growth, the precursor's) of the last cycle, or of most of the last ones where they swing. One usually is after some dose, so a real film may be impure. Growth doesn't count as self-limited where a longer dose of the precursor, or of a co-reactant with Al or Zn, was found to raise the deposit steeply, to several layers. All four functionals put every checked deposition from a halide, a carbonyl or RuO4 too far uphill, by about half of its enthalpy's mean size, so a lack of growth, or etching, may be false even where they agree. This model missed our pass mark against published processes (70% of each outcome right, and temperatures within 50 K, better than guessing their median and 75% in order). So did an earlier version, whose cases guided its changes. It ran at its own doses, on flat faces, and is fitted to no case, but wasn't built blind to any. Growth counted, self-limited or not, at any temperature that the paper tried, unless one foreign solid stayed favoured. The figures are rev-vdW-DF2's. Its new cases are too few for a pass. Of 6 processes that grew the metal, it grew it in 3, but all of those are just old cases with one more dose. In 6 that grew an oxide or a nitride, it grew no metal, but nothing else either. For 7 precursors, its temperatures of decomposition were a mean 219 K from the published ones (42% of the absolute temperature; +162 K with its sign), or 120 K (23%; +40 K) if their carbon can become graphite, against 85 K for guessing their median. Many of the published ones are only upper bounds, and one is disputed. On the old cases, which are no test of the changes, it grew the metal in 19 of the 24 that did (RPBE in 4, and rev-vdW-DF2 in 2 if every adsorbate crowds every other), and wrongly in 3 of the 11 that didn't. It was off by 78 K (16%; +58 K) in 18 lowest reported temperatures of growth, against 47 K for guessing, and by 267 K (50%; +255 K) in 8 of decomposition, or 126 K (24%; +37 K) with graphite, against 86 K. Temperatures outside 50 to 650 °C count as those ends, and without graphite 9 of the 15 precursors didn't decompose below 650 °C. Most of the processes that grew the metal burn the ligands of Ru, Rh or Ir, and none confirms the model's growth from a chloride, or of a silicide or an aluminide. The model also missed our pass mark on published processes for Co, Cu, Ni, Pt, W and four nitrides, with no silicide or aluminide among them. They were listed beforehand, but the model was then changed after runs on closely related cycles, and a few weren't calculated. In rev-vdW-DF2 it grew the metal in 13 of 15 that did (7 if every adsorbate crowds every other, and 4 in RPBE), though two of those were only a Cu precursor's own decomposition. The count stayed at 13 until more of nitrogen's steps were added, which made it 14, but that came after these results had been seen, so the gain is no test. It grew the metal in just 2 of 12 more that had been set aside as poorer tests. It grew a conducting nitride in 2 of 10 that did, and only from 450 °C. Of 28 that gave an oxide, another nitride or nothing, it wrongly grew the conductor in 11 (4 with that crowding), and nothing in 14. With O₂ or O₃ as the only co-reactant, all 12 processes of Co, Cu, Ni and W really gave oxides, but it gave the metal in 7. It was off by a mean 122 K (23% of the absolute temperature; +89 K with its sign) in 11 lowest reported temperatures of growth, most of all on the nitrides, against 79 K for guessing their median. In 11 temperatures of decomposition, many only bounds and none on Cu or Ni, it was off by 264 K (51%; +264 K), or 135 K (26%; +84 K) with graphite, against 66 K. Those figures count as 650 °C the 2 that didn't grow below that, and the 7 that didn't decompose (1 with graphite)."], "members": [{"member": "Rh(100)", "note": "With shared crowding, 200 K. The precursor's own deposition leaves 125 K of rev-vdW-DF2's window if its carbon can also become graphite with no barrier. At 275 °C rev-vdW-DF2 favours solid C after Rh(acac)(cod), by 0.49 eV an atom; and RhO2 after O3, by 0.46 eV an atom. The model keeps such atoms on top, for another dose to remove, so a real film may be less pure, or that solid. The precursor's carbon has no sink in the model's main runs, so any that stays shuts the face, and limits the growth by assumption. A lack of deposition by the precursor alone, or a window's upper end, is therefore no sign that it's stable. In the other limit, if its carbon can also become graphite with no barrier, which may be too easy, the precursor alone first goes on depositing at 275 °C in rev-vdW-DF2. Only bare C atoms and chains become graphite, so any other fragments can jam the face, and delay that by over 100 K. RhO2 leaves as fast as its vapour pressure in the model allows at 350 to 450 °C in RPBE. That rate is an upper bound, and the pressure can be several powers of ten off, so any etching, onset or end of growth there is unsure. Up to 400 °C the film is etched as RhO2 in only some functionals (375 to 400 °C in RPBE), so that may be their error. At 375 °C that gas's vapour pressure is about 1e-17 Pa in rev-vdW-DF2, 1e-23 Pa in r²SCAN+rVV10, 1e-18 Pa in optB88-vdW and 1e-5 Pa in RPBE. Near or below the simulated amounts of O*, DFT's layers rebuild the face or react, so their saturation is unsure, and a real face may go on reacting.", "rev-vdW-DF2": 275.0, "r²SCAN+rVV10": 250.0, "optB88-vdW": 275.0, "RPBE": 0.0}, {"member": "Rh(111)", "note": "With shared crowding, 100 K. The precursor's own deposition leaves 225 K of rev-vdW-DF2's window if its carbon can also become graphite with no barrier. At 275 °C rev-vdW-DF2 favours solid C after Rh(acac)(cod), by 0.79 eV an atom; and RhO2 after O3, by 1.21 eV an atom. The model keeps such atoms on top, for another dose to remove, so a real film may be less pure, or that solid. The precursor's carbon has no sink in the model's main runs, so any that stays shuts the face, and limits the growth by assumption. A lack of deposition by the precursor alone, or a window's upper end, is therefore no sign that it's stable. In the other limit, if its carbon can also become graphite with no barrier, which may be too easy, the precursor alone first goes on depositing at 375 °C in rev-vdW-DF2. Only bare C atoms and chains become graphite, so any other fragments can jam the face, and delay that by over 100 K. At 125 °C in r²SCAN+rVV10; 125 °C in optB88-vdW the cycles don't settle, but swing, and their mean is given. Such swings need the model's uniform layer, and may not be real.", "rev-vdW-DF2": 275.0, "r²SCAN+rVV10": 300.0, "optB88-vdW": 300.0, "RPBE": 0.0}, {"member": "Rh(211)", "note": "With shared crowding, 225 K. The precursor's own deposition leaves 125 K of rev-vdW-DF2's window if its carbon can also become graphite with no barrier. At 275 °C rev-vdW-DF2 favours solid C after Rh(acac)(cod), by 0.93 eV an atom; and RhO2 after O3, by 1.03 eV an atom. The model keeps such atoms on top, for another dose to remove, so a real film may be less pure, or that solid. In the model all sites are alike, and each fragment and top has the best place that was found, so on this face every site can act as the step's edge, and the terraces have no paths of their own. As the precursor lands, a ligand already lets go of much of its hold on the metal, so its binding includes that, and its first barriers aren't those of the whole molecule. Whether a search finds such a form is partly chance, and can make similar precursors' binding differ by over 2 eV. The precursor's carbon has no sink in the model's main runs, so any that stays shuts the face, and limits the growth by assumption. A lack of deposition by the precursor alone, or a window's upper end, is therefore no sign that it's stable. In the other limit, if its carbon can also become graphite with no barrier, which may be too easy, the precursor alone first goes on depositing at 275 °C in rev-vdW-DF2. Only bare C atoms and chains become graphite, so any other fragments can jam the face, and delay that by over 100 K. RhO2 leaves as fast as its vapour pressure in the model allows at 375 to 650 °C in RPBE. That rate is an upper bound, and the pressure can be several powers of ten off, so any etching, onset or end of growth there is unsure. Up to 400 °C the film is etched as RhO2 in only some functionals (375 to 400 °C in RPBE), so that may be their error. At 375 °C that gas's vapour pressure is about 1e-17 Pa in rev-vdW-DF2, 1e-23 Pa in r²SCAN+rVV10, 1e-18 Pa in optB88-vdW and 1e-5 Pa in RPBE. Near or below the simulated amounts of O*, DFT's layers rebuild the face or react, so their saturation is unsure, and a real face may go on reacting.", "rev-vdW-DF2": 275.0, "r²SCAN+rVV10": 250.0, "optB88-vdW": 275.0, "RPBE": 0.0}], "agreement": {"margin": 25.0, "all methods but RPBE": {"on_each_member's_sign": {"agree": 3, "disagree": 0}, "on_each_pair's_order": {"agree": 0, "disagree": 0, "too_close_to_tell": 3}}, "all methods": {"on_each_member's_sign": {"agree": 0, "disagree": 0, "too_close_to_tell": 3}, "on_each_pair's_order": {"agree": 0, "disagree": 0, "too_close_to_tell": 3}}, "r²SCAN+rVV10 against rev-vdW-DF2": {"on_each_member's_sign": {"agree": 3, "disagree": 0}, "on_each_pair's_order": {"agree": 0, "disagree": 0, "too_close_to_tell": 3}, "mean_difference": -8.33, "mean_absolute_difference_as_percent_of_the_mean_size": 9.1, "mean_absolute_difference_in_changes_between_members_as_percent_of_their_mean_size": null}, "optB88-vdW against rev-vdW-DF2": {"on_each_member's_sign": {"agree": 3, "disagree": 0}, "on_each_pair's_order": {"agree": 0, "disagree": 0, "too_close_to_tell": 3}, "mean_difference": 8.33, "mean_absolute_difference_as_percent_of_the_mean_size": 3.0, "mean_absolute_difference_in_changes_between_members_as_percent_of_their_mean_size": null}, "RPBE against rev-vdW-DF2": {"on_each_member's_sign": {"agree": 0, "disagree": 0, "too_close_to_tell": 3}, "on_each_pair's_order": {"agree": 0, "disagree": 0, "too_close_to_tell": 3}, "mean_difference": -275.0, "mean_absolute_difference_as_percent_of_the_mean_size": 100.0, "mean_absolute_difference_in_changes_between_members_as_percent_of_their_mean_size": null}}}]}